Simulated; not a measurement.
{"formula": "TiNF", "space_group": "P4/nmm", "property": "orbital make-up of the electronic states", "method": {"name": "r²SCAN, with Löwdin's projections of the states", "program": "our DFT code", "known_error": "In our tests on 61 crystals, our DFT code and VASP agreed within 0.05 eV on a centre and 1 point on a share nine times in ten, but another choice of orbitals often changes a share by 10 to 60% of itself, and typically moves a centre by 0.1 eV, or by 0.3 for an early metal's d and 0.7 for a metal's p."}, "notes": ["Our DFT code projects the states on free atoms' orbitals, made orthogonal by Löwdin's method, and our own script averages over energy, so counts and shares are approximate.", "A shell's centre is the mean energy of the middle 80% of its filled states, over all its element's atoms, and its marks are the means around their 10% and 90% points. Its count includes its share of the bonds, so a formally empty shell has one too.", "What a shell has below the lowest energy that is counted, as in the 2s bands of N, O and F, is left out, so its count can be short.", "Energies are from the valence-band top, and states are counted down to −12 eV. A shell may have gaps between its marks, so its centre is a mean and needn't be a level. Weight in a distant band can pull a mark far out, and the centre too.", "The shares of the highest filled and the lowest empty state are means over any states that are degenerate with them. Those within 0.3 eV can differ, since a flatter band nearby can outweigh that state.", "The rest of the states lies in shells that aren't named, such as most elements' outer s, or in no orbital, as between the atoms. Most metals' empty p shells aren't projected on, so their neighbours' counts and shares take in part of that weight."], "caution": "The crystal's structure or ground state is in some doubt; see the notes after the results.", "values": {"filled_shells": {"Ti 3d": {"electrons_per_atom": 2.0, "centre_eV": -3.64, "lower_mark_eV": -5.5, "upper_mark_eV": -1.9}, "N 2p": {"electrons_per_atom": 4.1, "centre_eV": -2.78, "lower_mark_eV": -4.6, "upper_mark_eV": -0.7}, "F 2p": {"electrons_per_atom": 5.5, "centre_eV": -4.71, "lower_mark_eV": -5.6, "upper_mark_eV": -3.3}}, "shares_within_0.3_eV_of_the_valence_band_top_percent": {"N 2p": 90, "Ti 3d": 6, "F 2p": 1, "the rest": 3}, "shares_within_0.3_eV_of_the_conduction_band_bottom_percent": {"Ti 3d": 95, "N 2p": 4, "the rest": 1}, "shares_of_the_highest_filled_state_percent": {"N 2p": 94, "Ti 3d": 4, "the rest": 2}, "shares_of_the_lowest_empty_state_percent": {"Ti 3d": 99, "the rest": 1}}, "structure": {"origin_choice": 2, "cell": {"a": 3.772, "c": 4.925}, "sites": [["Ti", "2c", 0.25, 0.25, 0.1364], ["N", "2a", 0.75, 0.25, 0], ["F", "2c", 0.25, 0.25, 0.4988]], "relaxed_in": "r²SCAN", "starting_structure": "a guess, made by putting other elements into another crystal's structure, and relaxing or resizing it with learned potentials"}, "ground_state": {"method": "r²SCAN", "program": "our DFT code", "energy_above_hull_meV_per_atom": 31, "magnetic_order": "none"}, "notes_on_the_results": {"notes": ["The remaining notes are on the crystal's structure and ground state.", "The crystal's relaxation began in space group P2_1/c with 12 atoms in the primitive cell, and ended within 0.03 Å of the higher symmetry of space group P4/nmm.", "Only estimates put some other structures of this formula higher, so one may still be lower. They rest partly on a stored DFT result in VASP's r²SCAN, shifted by a fit to the scale of our DFT code's r²SCAN, and partly on a structure that a learned potential relaxed, and DFT didn't.", "At its size, the gap in r²SCAN is typically 20 to 40% too narrow, by our tests, and can be under half the real one."]}, "run_times": {"this_property": ["Our DFT code, r²SCAN single point with density of states (6 atoms, 384 k-points, 2,475-point k-mesh for the density of states): 31 s on 4 vCPUs (Intel Xeon)."]}}